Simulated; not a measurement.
{"formula": "TaO2", "space_group": "I4_1/a", "property": "orbital make-up of the electronic states", "method": {"name": "r²SCAN, with Löwdin's projections of the states", "program": "our DFT code", "known_error": "In our tests on 61 crystals, our DFT code and VASP agreed within 0.05 eV on a centre and 1 point on a share nine times in ten, but another choice of orbitals often changes a share by 10 to 60% of itself, and typically moves a centre by 0.1 eV, or by 0.3 for an early metal's d and 0.7 for a metal's p."}, "notes": ["Our DFT code projects the states on free atoms' orbitals, made orthogonal by Löwdin's method, and our own script averages over energy, so counts and shares are approximate.", "A shell's centre is the mean energy of the middle 80% of its filled states, over all its element's atoms, and its marks are the means around their 10% and 90% points. Its count includes its share of the bonds, so a formally empty shell has one too.", "What a shell has below the lowest energy that is counted, as in the 2s bands of N, O and F, is left out, so its count can be short.", "Energies are from the valence-band top, and states are counted down to −12 eV. A shell may have gaps between its marks, so its centre is a mean and needn't be a level. Weight in a distant band can pull a mark far out, and the centre too.", "The shares of the highest filled and the lowest empty state are means over any states that are degenerate with them. Those within 0.3 eV can differ, since a flatter band nearby can outweigh that state.", "The rest of the states lies in shells that aren't named, such as most elements' outer s, or in no orbital, as between the atoms. Most metals' empty p shells aren't projected on, so their neighbours' counts and shares take in part of that weight.", "These states are calculated without spin–orbit coupling, which would split Ta 5d."], "caution": "The crystal's structure or ground state is in some doubt; see the notes after the results.", "structure": {"origin_choice": 2, "cell": {"a": 9.696, "c": 5.95}, "sites": [["Ta", "16f", 0.0107, 0.0064, 0.2749], ["O", "16f", 0.102, 0.4019, 0.0077], ["O", "16f", 0.1099, 0.3844, 0.4852]], "relaxed_in": "r²SCAN", "starting_structure": "a guess, made by putting other elements into another crystal's structure, and relaxing or resizing it with learned potentials"}, "values": {"filled_shells": {"Ta 5d": {"electrons_per_atom": 2.7, "centre_eV": -4.9, "lower_mark_eV": -8.1, "upper_mark_eV": -0.3}, "O 2p": {"electrons_per_atom": 4.9, "centre_eV": -5.73, "lower_mark_eV": -8.0, "upper_mark_eV": -3.9}}, "shares_within_0.3_eV_of_the_valence_band_top_percent": {"Ta 5d": 84, "O 2p": 13, "the rest": 3}, "shares_within_0.3_eV_of_the_conduction_band_bottom_percent": {"Ta 5d": 86, "O 2p": 11, "the rest": 3}, "shares_of_the_highest_filled_state_percent": {"Ta 5d": 87, "O 2p": 9, "the rest": 3}, "shares_of_the_lowest_empty_state_percent": {"Ta 5d": 89, "O 2p": 7, "the rest": 3}}, "ground_state": {"method": "r²SCAN", "program": "our DFT code", "energy_above_hull_meV_per_atom": 40, "magnetic_order": "none"}, "notes_on_the_results": {"notes": ["The remaining notes are on the crystal's structure and ground state.", "In r²SCAN, a gap as narrow as this crystal's is often half the real one, or less."]}, "run_times": {"this_property": ["Our DFT code, r²SCAN single point with density of states (24 atoms, 6×6×6 k-mesh, 11×11×11 k-mesh for the density of states): 40 s on 16 vCPUs (AMD EPYC)."]}}